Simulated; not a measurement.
{"material": "F-43m InP(110) on Pnma Sb₂Se₃(100)", "family": "junctions of semiconductors and insulators", "design": {"substrate": "Sb2Se3", "film": "InP", "fit": 1}, "method": "One abrupt interface between two stoichiometric slabs in vacuum, at 0 K, with the film strained to the substrate. Indices are on the axes of each space group's standard setting. Each crystal was relaxed beforehand in r²SCAN+rVV10 in VASP. The learned potential PET-MAD ranked its faces and endings, and with D3 chose the arrangement, and but for magnetic metals and some other magnets set the film's thinning and inner displacements and each slab's far face, which DFT holds as they are. r²SCAN+rVV10 in our DFT code (PAW, 480 eV, dipole correction) relaxed up to 6 Å on each side of the interface, and the same atoms of each slab alone, for up to three pairs of endings. The values are those of the pair with the highest work of separation less the cost of its two cuts, which is the potential's less what the bare slabs gain in DFT. Band edges are those of the unstrained bulk crystals in HSE06, plus any spin–orbit shift from r²SCAN in VASP, lined up by the atoms' potentials in each slab's middle, and followed to the interface along any field there.", "check_against_measurements": {"summary": "The valence offsets were compared with published measurements on 103 pairs, whatever face was measured, and the conduction offsets on 40, many of them derived from measured gaps. They were 0.91 and 0.93 eV off (root mean square). Half of the valence offsets were within 0.38 eV, but 19 missed by over 1 eV, and the worst by 3.9 eV. Sorted afterwards, those with a face that is said to be made neutral by a partly filled plane, or with a warning of a field, did no better than predicting no change, and those with a gap of over 6 eV were about 1.2 eV off. The work and the dipole are unchecked. About a fifth of the library was added after this comparison: most of its magnets, ordered alloys and semimetals, every crystal of over 24 atoms, and those with Pr, Nd or a noble gas.", "properties": {"valence offset": {"bar": "missed, with a mean error in a change of 0.92 eV, against a bar of 0.35 and 1.76 for predicting no change", "least_change_taken_as_resolved": "0.95 eV"}, "conduction offset": {"bar": "missed, with a mean error in a change of 0.70 eV, against a bar of 0.35 and 1.42 for predicting no change", "least_change_taken_as_resolved": "0.95 eV"}}}, "known_limit": "Our DFT code often warns that a k-mesh, which is shifted off Γ, lacks the crystal's symmetry. For 107 bulk crystals with that warning, the HSE06 gaps were within 0.1 eV of VASP's. Its effect on the slabs is untested.", "warnings": ["Nothing tests how far the two crystals would react in time, or whether this interface could be grown. Other faces, endings or oxygen contents can give very different values."], "substrate": {"formula": "Sb2Se3", "space_group": "Pnma", "lattice_lengths_A": [11.993, 3.991, 11.636], "face": "(100)", "cells_in_the_ending": 1, "outer_planes_before_relaxing": "Se, SbSe at 0.9 Å, SbSe at 2.0 Å, SbSe at 3.0 Å", "on_the_relaxed_bare_face": "each element's outermost atom lies at a depth of 0.0 Å for Se and 0.9 Å for Sb", "hse06_gap_eV": 1.34, "r2scan_rvv10_gap_without_spin_orbit_coupling_eV": 1.12, "spin_orbit_coupling_included": true, "bare_ionisation_energy_eV": 5.47, "bare_electron_affinity_eV": 4.13}, "film": {"formula": "InP", "space_group": "F-43m", "lattice_lengths_A": [5.886, 5.886, 5.886], "face": "(110)", "cells_in_the_ending": 1, "outer_planes_before_relaxing": "InP, InP at 2.1 Å", "on_the_relaxed_bare_face": "each element's outermost atom lies at a depth of 0.0 Å for P and 0.7 Å for In", "note": "The lattice lengths are the unstrained crystal's, and the bare levels the strained film's.", "hse06_gap_eV": 1.38, "r2scan_rvv10_gap_without_spin_orbit_coupling_eV": 1.06, "spin_orbit_coupling_included": true, "bare_ionisation_energy_eV": 5.54, "bare_electron_affinity_eV": 4.16}, "fit": "2 cells of InP(110) on 1 of Sb₂Se₃(100), with [1-10] along [010], in 46.4 Å² and 84 atoms; the film is strained by −1.2% and −4.1% in the plane and +1.8% along its normal", "values": {"valence_offset_eV": 0.68, "conduction_offset_eV": 0.72, "work_of_separation_J_per_m2": 0.36, "shortest_distance_across_A": 2.84, "interface_dipole_eV": 0.75, "alignment": "staggered (type II), with the lower conduction edge in Sb₂Se₃ and the higher valence edge in InP"}, "standard_errors": {}, "definitions": {"valence_offset_eV": "The film's valence edge less the substrate's.", "conduction_offset_eV": "The film's conduction edge less the substrate's.", "work_of_separation_J_per_m2": "The energy to part the interface into two relaxed slabs, with the film still strained.", "shortest_distance_across_A": "The shortest distance between an atom of the substrate and one of the film.", "interface_dipole_eV": "How far joining raises the film's levels against the substrate's, from where a common vacuum level puts them."}, "search": ["the learned potential PET-MAD, with D3's dispersion, relaxed 32 placings, and has a work of separation of 0.38 J/m² for this one", "Sb₂Se₃ ends, before relaxing and in one cell of its face, in Se, SbSe at 0.9 Å, SbSe at 2.0 Å, SbSe at 3.0 Å", "InP ends, before relaxing and in one cell of its face, in InP, InP at 2.1 Å"], "other_endings": [], "bonding": "shortest distance across 2.84 Å (In–Se, the film's atom first); contacts within 1.17 times their covalent radii and 0.7 Å of both atoms' shortest: In–Se 2.2 per nm² at 2.84 Å", "structure": {"cell_A": [[3.991, 0.0, 0.0], [0.0, 11.636, 0.0], [0.0, 0.0, 60.48]], "symbols": "Se Sb Se Se Sb Sb Se Se Sb Se Se Sb Se Se Sb Sb Se Se Sb Se Se Sb Se Se Sb Sb Se Se Sb Se Se Sb Se Se Sb Sb Se Se Sb Se In P In P In P In P In P In P In P In P In P In P In P In P In P In P In P In P In P In P In P In P In P In P", "substrate_atoms": 40, "positions_from_the_learned_potential_A": [[0.99, 2.22, 6.69], [2.99, 0.53, 7.56], [2.99, 5.28, 7.51], [1.0, 10.08, 8.69], [0.99, 4.04, 8.75], [2.99, 7.88, 9.67], [2.99, 1.49, 9.94], [0.99, 6.42, 10.77], [0.99, 11.21, 11.02], [2.99, 9.39, 11.84], [1.0, 3.57, 12.8], [2.99, 5.38, 13.57], [2.99, 0.63, 13.79], [1.0, 7.3, 14.68], [1.0, 2.0, 14.96], [2.99, 9.64, 15.68], [2.99, 4.33, 15.96], [1.0, 11.0, 16.85], [1.0, 6.26, 17.06], [2.99, 8.07, 17.84], [1.0, 2.25, 18.79], [2.99, 0.44, 19.57], [2.99, 5.18, 19.78], [1.0, 10.15, 20.67], [1.0, 3.82, 20.95], [2.99, 7.81, 21.67], [2.99, 1.49, 21.95], [1.0, 6.45, 22.84], [1.0, 11.2, 23.05], [2.99, 9.39, 23.83], [0.99, 3.71, 24.82], [2.98, 5.6, 25.72], [3.0, 0.78, 25.74], [1.0, 7.32, 26.89], [1.0, 2.31, 27.0], [2.99, 10.25, 27.32], [2.99, 4.23, 27.98], [0.99, 11.04, 28.86], [1.0, 6.23, 29.3], [2.99, 7.84, 30.24], [3.0, 6.03, 53.1], [1.01, 10.56, 53.79], [1.02, 9.35, 51.51], [3.01, 7.84, 51.39], [3.01, 6.43, 49.27], [1.01, 10.72, 49.34], [1.01, 9.36, 47.19], [3.0, 7.84, 47.19], [3.0, 6.45, 45.07], [1.01, 10.75, 45.07], [1.01, 9.36, 42.96], [3.0, 7.84, 42.96], [3.0, 6.45, 40.84], [1.01, 10.75, 40.84], [1.01, 9.36, 38.72], [3.0, 7.84, 38.72], [3.0, 6.43, 36.61], [1.01, 10.74, 36.6], [1.01, 9.33, 34.45], [3.0, 7.82, 34.51], [3.0, 6.25, 32.53], [1.01, 10.55, 32.19], [3.0, 0.21, 53.1], [1.01, 4.74, 53.79], [1.02, 3.54, 51.51], [3.01, 2.02, 51.39], [3.01, 0.61, 49.27], [1.01, 4.9, 49.34], [1.01, 3.54, 47.19], [3.0, 2.03, 47.19], [3.0, 0.64, 45.07], [1.01, 4.94, 45.07], [1.01, 3.54, 42.96], [3.0, 2.03, 42.96], [3.0, 0.64, 40.84], [1.01, 4.94, 40.84], [1.01, 3.54, 38.72], [3.0, 2.03, 38.72], [3.01, 0.63, 36.62], [1.01, 4.9, 36.58], [1.01, 3.59, 34.37], [3.0, 2.06, 34.52], [3.0, 0.21, 32.85], [1.01, 4.79, 32.14]], "relaxed_positions_A": [[0.99, 2.22, 6.69], [2.99, 0.53, 7.56], [2.99, 5.28, 7.51], [1.0, 10.08, 8.69], [0.99, 4.04, 8.75], [2.99, 7.88, 9.67], [2.99, 1.49, 9.94], [0.99, 6.42, 10.77], [0.99, 11.21, 11.02], [2.99, 9.39, 11.84], [1.0, 3.57, 12.8], [2.99, 5.38, 13.57], [2.99, 0.63, 13.79], [1.0, 7.3, 14.68], [1.0, 2.0, 14.96], [2.99, 9.64, 15.68], [2.99, 4.33, 15.96], [1.0, 11.0, 16.85], [1.0, 6.26, 17.06], [2.99, 8.07, 17.84], [1.0, 2.25, 18.79], [2.99, 0.44, 19.57], [2.99, 5.18, 19.78], [1.0, 10.15, 20.67], [1.0, 3.82, 20.95], [2.99, 7.81, 21.67], [2.99, 1.49, 21.95], [1.0, 6.45, 22.84], [1.0, 11.2, 23.05], [2.99, 9.39, 23.83], [1.0, 3.69, 24.82], [2.99, 5.58, 25.73], [2.99, 0.76, 25.73], [1.0, 7.29, 26.88], [1.0, 2.3, 26.99], [2.99, 10.24, 27.32], [2.99, 4.2, 27.97], [1.0, 11.03, 28.87], [1.0, 6.27, 29.35], [2.99, 7.89, 30.24], [3.0, 6.05, 53.1], [1.01, 10.58, 53.79], [1.01, 9.38, 51.51], [3.01, 7.86, 51.39], [3.0, 6.45, 49.27], [1.01, 10.74, 49.34], [1.0, 9.39, 47.19], [3.0, 7.87, 47.19], [3.0, 6.48, 45.07], [1.01, 10.78, 45.08], [1.0, 9.39, 42.96], [3.0, 7.87, 42.96], [3.0, 6.48, 40.84], [1.01, 10.78, 40.84], [1.0, 9.39, 38.72], [3.0, 7.87, 38.72], [3.0, 6.45, 36.62], [1.01, 10.76, 36.58], [1.01, 9.37, 34.43], [3.0, 7.85, 34.52], [3.0, 6.25, 32.57], [1.01, 10.56, 32.16], [3.0, 0.24, 53.1], [1.01, 4.76, 53.79], [1.01, 3.56, 51.51], [3.01, 2.04, 51.39], [3.0, 0.63, 49.27], [1.01, 4.93, 49.34], [1.0, 3.57, 47.19], [3.0, 2.05, 47.19], [3.0, 0.66, 45.07], [1.01, 4.96, 45.08], [1.0, 3.57, 42.96], [3.0, 2.05, 42.96], [3.0, 0.66, 40.84], [1.01, 4.96, 40.84], [1.0, 3.57, 38.72], [3.0, 2.05, 38.72], [3.0, 0.65, 36.62], [1.01, 4.92, 36.56], [1.0, 3.6, 34.36], [3.0, 2.07, 34.51], [3.0, 0.23, 32.83], [1.0, 4.79, 32.1]], "largest_force_eV_per_A": 0.025}, "run_times": ["structure search with the learned potential PET-MAD and D3 (84 atoms): 101 s on 16 vCPUs (Intel Xeon).", "r²SCAN+rVV10 potentials and edges of a bulk crystal in our DFT code, 2 runs (2 to 20 atoms): 13 to 27 s each on 16 vCPUs (AMD EPYC, Intel Xeon).", "HSE06 band edges of a bulk crystal in our DFT code, 2 runs (2 to 20 atoms): 19 to 43 s each on 16 vCPUs (AMD EPYC, Intel Xeon).", "r²SCAN+rVV10 relaxation of a slab in our DFT code, 3 runs (40 to 84 atoms): 63 to 165 s each on 16 vCPUs (AMD EPYC, Intel Xeon).", "r²SCAN+rVV10 single point of a slab in our DFT code, 3 runs (40 to 84 atoms): 25 to 75 s each on 16 vCPUs (AMD EPYC, Intel Xeon)."]}